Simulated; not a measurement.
{"material": "amorphous Si₆₄Sr₂₉Ti₇ oxynitride with 30% N", "family": "silicate, aluminate and oxynitride glasses", "design": {"Al": 0, "Mg": 0, "Sr": 29, "La": 0, "Y": 0, "Sc": 0, "Ta": 0, "Ti": 7, "nitrogen": 30}, "nominal_atomic_percent": {"Si": 25.73, "Sr": 11.66, "Ti": 2.81, "O": 41.85, "N": 17.94}, "method": "One small cell of this glass, which a learned potential quenched from the melt. r²SCAN in the DFT code relaxed the atoms without spin, in a cell whose volume the potential had set, and HSE06 was run on the result. A gap lies between a cell's highest filled and lowest empty levels at Γ, so tail and defect states count. The formation energy is from the elements' crystals and O₂ and N₂ molecules, with no correction. The quench is many orders of magnitude faster than any real melt's, and the glass has no hydrogen or pores, so a deposited film may be denser or lighter. This composition may crystallise, unmix or lose nitrogen when it is really melted.", "check_against_measurements": "None of these values has been checked against measurements.", "atoms_in_the_cell": {"N": 14, "O": 34, "Si": 20, "Sr": 9, "Ti": 3}, "shows_crystalline_order": false, "formation_energy_ev_per_atom": -2.475, "r2scan_gap_ev": 1.741, "hse06_gap_ev": 2.773, "relaxation": {"converged": true, "steps": 7, "energy_change_ev": -0.121, "largest_force_left_ev_per_angstrom": 0.046}, "structure_from_the_learned_potential": {"cubic_cell_side_angstrom": 10.398, "positions_angstrom": {"N": [[4.849, 7.34, 0.379], [9.424, 2.557, 4.378], [0.356, 0.399, 5.312], [5.864, 2.581, 9.6], [2.388, 6.625, 2.046], [6.338, 3.326, 6.983], [4.016, 8.782, 6.689], [9.99, 0.224, 2.587], [10.287, 8.072, 1.381], [1.471, 7.039, 9.732], [5.48, 0.734, 7.545], [1.565, 1.818, 3.156], [0.471, 8.195, 4.188], [0.262, 3.061, 1.154]], "O": [[2.837, 6.757, 4.965], [5.877, 3.921, 4.266], [0.024, 5.311, 4.482], [3.942, 2.228, 4.097], [8.311, 8.575, 3.22], [8.012, 4.807, 5.229], [2.664, 9.621, 8.994], [2.665, 8.887, 1.135], [5.886, 8.468, 8.488], [6.413, 9.166, 5.88], [2.432, 4.414, 3.751], [0.658, 5.009, 8.337], [7.911, 2.831, 1.057], [8.79, 4.641, 2.661], [9.832, 0.909, 10.037], [8.597, 6.166, 8.339], [3.114, 6.187, 7.638], [9.132, 3.433, 8.855], [1.319, 8.707, 6.863], [5.324, 2.855, 1.877], [6.286, 1.218, 3.71], [2.497, 1.084, 0.39], [6.383, 4.914, 0.613], [1.863, 2.732, 5.751], [9.258, 8.931, 6.469], [9.289, 5.167, 0.225], [4.622, 8.163, 2.997], [4.81, 10.052, 0.106], [3.008, 4.547, 9.485], [0.342, 1.741, 7.742], [5.706, 5.869, 6.086], [2.519, 0.612, 6.882], [7.224, 8.835, 0.237], [8.053, 1.318, 8.089]], "Si": [[9.454, 1.858, 8.77], [2.649, 9.446, 7.39], [1.378, 7.504, 0.907], [3.175, 10.043, 0.068], [6.474, 4.374, 5.736], [5.438, 2.573, 3.499], [2.054, 5.739, 8.872], [5.694, 8.644, 10.135], [1.161, 1.409, 6.393], [2.4, 2.861, 4.185], [9.525, 5.019, 8.959], [0.245, 9.081, 5.638], [3.854, 7.611, 1.72], [9.227, 4.205, 4.223], [9.213, 3.867, 1.254], [9.906, 8.847, 2.845], [5.551, 9.505, 7.22], [6.363, 3.321, 0.606], [6.456, 2.036, 8.092], [0.071, 1.333, 3.844]], "Sr": [[7.657, 6.78, 1.543], [3.534, 2.298, 8.502], [7.572, 0.363, 1.651], [7.914, 7.328, 5.422], [5.556, 5.5, 8.873], [7.907, 0.735, 5.618], [9.548, 8.415, 9.013], [2.763, 4.031, 1.381], [4.433, 10.02, 4.386]], "Ti": [[4.03, 6.874, 6.253], [1.512, 6.288, 3.836], [0.709, 1.339, 1.254]]}}, "structure_relaxed_by_dft": {"cubic_cell_side_angstrom": 10.398, "positions_angstrom": {"N": [[4.85, 7.337, 0.445], [9.433, 2.57, 4.362], [0.342, 0.399, 5.303], [5.881, 2.648, 9.571], [2.372, 6.657, 2.078], [6.352, 3.303, 6.957], [3.996, 8.779, 6.697], [9.965, 0.24, 2.579], [10.267, 8.08, 1.356], [1.457, 7.006, 9.743], [5.494, 0.714, 7.546], [1.588, 1.779, 3.165], [0.477, 8.206, 4.17], [0.3, 3.067, 1.158]], "O": [[2.822, 6.739, 5.005], [5.919, 3.925, 4.222], [0.014, 5.345, 4.479], [3.948, 2.286, 4.09], [8.322, 8.589, 3.203], [8.02, 4.81, 5.237], [2.632, 9.599, 8.99], [2.642, 8.9, 1.118], [5.85, 8.422, 8.498], [6.408, 9.124, 5.909], [2.384, 4.423, 3.731], [0.676, 4.977, 8.341], [7.94, 2.818, 1.049], [8.8, 4.653, 2.665], [9.867, 0.91, 10.025], [8.609, 6.152, 8.384], [3.135, 6.188, 7.652], [9.113, 3.43, 8.868], [1.287, 8.706, 6.865], [5.346, 2.836, 1.864], [6.27, 1.207, 3.728], [2.504, 1.098, 0.341], [6.407, 4.909, 0.645], [1.872, 2.723, 5.742], [9.239, 8.933, 6.437], [9.344, 5.152, 0.241], [4.532, 8.269, 3.044], [4.791, 10.033, 0.073], [3.03, 4.541, 9.482], [0.312, 1.75, 7.713], [5.686, 5.837, 6.08], [2.504, 0.606, 6.878], [7.211, 8.838, 0.224], [8.04, 1.314, 8.113]], "Si": [[9.448, 1.858, 8.769], [2.622, 9.439, 7.39], [1.363, 7.506, 0.907], [3.166, 10.044, 0.05], [6.476, 4.356, 5.713], [5.451, 2.571, 3.487], [2.055, 5.716, 8.883], [5.679, 8.62, 10.145], [1.146, 1.411, 6.383], [2.387, 2.874, 4.169], [9.552, 5.001, 8.976], [0.234, 9.082, 5.625], [3.839, 7.658, 1.757], [9.232, 4.215, 4.231], [9.231, 3.867, 1.276], [9.909, 8.86, 2.824], [5.543, 9.477, 7.235], [6.394, 3.319, 0.607], [6.454, 2.028, 8.086], [0.067, 1.337, 3.83]], "Sr": [[7.701, 6.788, 1.511], [3.52, 2.299, 8.499], [7.567, 0.331, 1.675], [7.921, 7.319, 5.389], [5.663, 5.435, 8.862], [7.895, 0.73, 5.633], [9.582, 8.399, 9.003], [2.864, 4.073, 1.389], [4.342, 10.111, 4.43]], "Ti": [[4.027, 6.862, 6.268], [1.494, 6.316, 3.86], [0.713, 1.352, 1.244]]}}, "run_times": ["a learned potential's quench at 7 K/ps in LAMMPS, 4 melts to a run, 4 runs (400 to 403 atoms): 4,733 to 5,326 s each on 4 vCPUs (AMD EPYC).", "a learned potential's quench of 6 small cells in LAMMPS (77 atoms): 280 s on 4 vCPUs (AMD EPYC).", "r²SCAN relaxation, 6 runs (77 to 80 atoms): 35 to 55 s each on 16 vCPUs (AMD EPYC).", "r²SCAN single point, 6 runs (77 to 80 atoms): 7 to 14 s each on 16 vCPUs (AMD EPYC).", "HSE06 single point, 6 runs (77 to 80 atoms): 15 to 23 s each on 16 vCPUs (AMD EPYC, Intel Xeon)."]}